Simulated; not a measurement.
{"title": "N dissolved in RuTi, between its sites and at its vacancies", "series": ["Light impurities in RuTi, at Ru vacancies", "Light impurities in RuTi, at Ti vacancies", "Light impurities in RuTi, between the sites", "N in intermetallic compounds, at vacancies", "N in intermetallic compounds, between the sites"], "method": "Plane-wave PAW DFT in VASP 6.6.1, in a neutral periodic cell of the ideal crystal, of fixed size, with no spin–orbit coupling. The supercells have no spin, though PBEsol tested the guest's main structures for a moment. The learned potentials PET-OMat-S 1.0 and PET-MAD-S 1.6 proposed structures and shaped the optimiser's steps, and give none of the values. r²SCAN relaxed them with quicker settings: a coarse 2×2×2 k-mesh, a smearing of 0.2 eV, a cutoff of 400 eV, and softer PAW datasets, some with fewer semicore shells. Those also gave the guest's force constants, by central differences with the host held still. Its final energies are single points at 500 eV, with the recommended or harder datasets, on a 5×5×5 mesh in the coarse mesh's density (Harris's energy), extrapolated from a smearing of 0.1 eV to none. For those each structure was given any symmetry that it had within 0.1 Å, and stretched to those datasets' lattice, which was relaxed at 800 eV. r²SCAN+rVV10, PBEsol and RPBE gave single points at those structures on the coarse mesh, stretched to each one's own lattice (for r²SCAN+rVV10 only to first order, by the pressure), and take r²SCAN's correction for the mesh and its force constants. Each relaxed its own gases and elements.", "search": "Each potential relaxed the guest from starts all over the crystal and within 2.8 Å of each vacancy, and shook the lowest forms. Forms with a neighbour of another element in the vacancy, and the guest at that neighbour's site, were also sought. r²SCAN screened the unlike low ones by single points, and relaxed the likeliest. A lower form can be missed, and the guest meets no other defect or guest. Twenty random cases were searched again, harder and from another seed but with the same potentials. They gave no lower interstitial, and one trap that was 0.04 eV lower. ", "definitions": "A solution energy is that of putting one guest atom in the crystal, in the lowest form found, and is positive where that costs energy. It's static unless it has the zero-point energies, of the guest and the gas alone. At a vacancy the guest may take the empty site or lie beside it, and the removed atom joins its own pure element (hexagonal close-packed Ru; hexagonal close-packed Ti), so those energies are lower in a crystal that is poor in that element, and the sites are not for one equilibrium. A binding energy is that gained when an interstitial guest meets a vacancy that is already there. A solubility is the guests per host atom in equilibrium with 1 bar of each named gas, for an ideal gas and guests that don't meet. Above about −2 it only says how far the guest's activity must fall for the solution to be dilute, and any compound that the guest forms with the host would cap it. Values at a temperature count the guest's own harmonic vibrations and its equivalent places, but not the host's vibrations, expansion, melting or changes of phase, which can be worth a decade or two. A relaxation volume is the defect's swelling of the crystal at a fixed shape: the rise in the cell's pressure times its volume, over the bulk modulus for an even scaling of the perfect crystal. A free crystal's can differ much where the crystal is anisotropic or its atoms shift under pressure, and a small one even in sign. The strain energy is roughly what the even swelling would release, and hasn't been taken off.", "known_errors": "We found no sound measurement for this sort of guest and host, so these values are unchecked. In tests, a still finer mesh moved solution and binding energies by up to 0.07 eV (6%) in eight cases, harder datasets at 600 eV by up to 0.04 eV (1%) in six, and a self-consistent density moved five solution energies by up to 0.03 eV (1%). Seventeen metals' vacancies were within 3% of a second program's. The fine mesh's own correction can be 0.6 eV (20 to 60%), so the other methods, which borrow it, aren't wholly independent. The cell's size wasn't tested. Relaxation volumes come from the coarse mesh, and were up to 12% off for five interstitials, and probably about 20% for copper's vacancy, though one doubtful test gave 50%.", "host": {"name": "RuTi", "structure": "CsCl type", "space_group": "Pm-3m (221)", "r²SCAN lattice constants, Å": [3.072, 3.072, 3.072], "r²SCAN bulk modulus, under a uniform stretch with no relaxation, GPa": 229, "supercell": "108 sites, about 13 Å or more from their images", "formation energy, eV per atom": {"r²SCAN": -0.85, "r²SCAN+rVV10": -0.85, "PBEsol": -0.75, "RPBE": -0.74}, "r²SCAN mean Bader charges, e": {"Ru": -1.43, "Ti": 1.43}}, "forms": {"as an interstitial": {"solution energy, eV": {"from N₂ gas": {"static": {"r²SCAN": -0.21, "r²SCAN+rVV10": -0.3, "PBEsol": -0.39, "RPBE": 0.19}, "with zero-point energies": {"r²SCAN": -0.19, "r²SCAN+rVV10": -0.27, "PBEsol": -0.37, "RPBE": 0.22}}, "from NH₃, leaving H₂": {"static": {"r²SCAN": 0.78, "r²SCAN+rVV10": 0.7, "PBEsol": 0.83, "RPBE": 1.01}, "with zero-point energies": {"r²SCAN": 0.36, "r²SCAN+rVV10": 0.28, "PBEsol": 0.43, "RPBE": 0.61}}}, "agreement": "r²SCAN, r²SCAN+rVV10, PBEsol and RPBE put the static solution energy from N₂ gas from -0.39 to 0.19 eV, a spread of 276% of r²SCAN's value, and differ on its sign.", "log₁₀ of the solubility in this form": {"under N₂": {"100 °C": {"r²SCAN": -1.5, "r²SCAN+rVV10": -0.3, "PBEsol": 1.0, "RPBE": -7.0}, "400 °C": {"r²SCAN": -2.7, "r²SCAN+rVV10": -2.1, "PBEsol": -1.3, "RPBE": -5.8}, "800 °C": {"r²SCAN": -3.2, "r²SCAN+rVV10": -2.8, "PBEsol": -2.3, "RPBE": -5.1}}, "under NH₃ and H₂": {"100 °C": {"r²SCAN": -4.7, "r²SCAN+rVV10": -3.7, "PBEsol": -5.6, "RPBE": -8.1}, "400 °C": {"r²SCAN": -2.0, "r²SCAN+rVV10": -1.4, "PBEsol": -2.4, "RPBE": -3.8}, "800 °C": {"r²SCAN": -0.5, "r²SCAN+rVV10": -0.1, "PBEsol": -0.8, "RPBE": -1.6}}}, "r²SCAN's lowest form": {"form": "The guest lies 1.53 Å from the nearest site, which is one of Ru.", "guest's nearest atoms' distances, Å": {"Ru": [1.93, 1.93], "Ti": [2.09, 2.09, 2.09, 2.09]}, "guest's Bader charge, e": -1.53, "guest's Bader volume, Å³": 8.8, "quanta of the guest's vibrations, meV": [46, 46, 109], "relaxation volume, Å³": 8.7, "strain energy of the fixed cell, eV": 0.03, "atoms around the guest (x y z from it, Å)": "Ru 0.00 0.00 1.93; Ru 0.00 0.00 -1.93; Ti -1.48 -1.48 0.00; Ti 1.48 1.48 0.00; Ti -1.48 1.48 0.00; Ti 1.48 -1.48 0.00; Ru -3.07 0.00 -1.57; Ru 0.00 -3.07 -1.57; Ru -3.07 0.00 1.57; Ru 0.00 -3.07 1.57; Ru 0.00 3.07 -1.57; Ru 3.07 0.00 -1.57; Ru 0.00 3.07 1.57; Ru 3.07 0.00 1.57"}}, "at the Ru vacancy": {"lone vacancy's formation energy, eV": {"r²SCAN": 2.87, "r²SCAN+rVV10": 2.99, "PBEsol": 2.7, "RPBE": 2.5}, "solution energy, with the making of the vacancy, eV": {"from N₂ gas": {"static": {"r²SCAN": 0.94, "r²SCAN+rVV10": 0.91, "PBEsol": 0.61, "RPBE": 1.1}, "with zero-point energies": {"r²SCAN": 0.97, "r²SCAN+rVV10": 0.94, "PBEsol": 0.64, "RPBE": 1.13}}, "from NH₃, leaving H₂": {"static": {"r²SCAN": 1.93, "r²SCAN+rVV10": 1.91, "PBEsol": 1.84, "RPBE": 1.92}, "with zero-point energies": {"r²SCAN": 1.52, "r²SCAN+rVV10": 1.49, "PBEsol": 1.43, "RPBE": 1.52}}}, "binding energy, eV": {"static": {"r²SCAN": 1.72, "r²SCAN+rVV10": 1.78, "PBEsol": 1.7, "RPBE": 1.59}, "with zero-point energies": {"r²SCAN": 1.72, "r²SCAN+rVV10": 1.78, "PBEsol": 1.69, "RPBE": 1.58}}, "agreement": "r²SCAN, r²SCAN+rVV10, PBEsol and RPBE put the static binding energy from 1.59 to 1.78 eV, a spread of 11% of r²SCAN's value.", "log₁₀ of the vacancies per host atom that would trap half of the guests": {"100 °C": {"r²SCAN": -23.7, "r²SCAN+rVV10": -24.6, "PBEsol": -23.4, "RPBE": -21.9}, "400 °C": {"r²SCAN": -13.3, "r²SCAN+rVV10": -13.8, "PBEsol": -13.1, "RPBE": -12.3}, "800 °C": {"r²SCAN": -8.5, "r²SCAN+rVV10": -8.8, "PBEsol": -8.4, "RPBE": -7.9}}, "in r²SCAN": {"form": "The guest lies 1.34 Å from the nearest site, which is one of Ru. Site with no atom of its own within 0.7 Å: Ru (1.3 Å from the guest).", "guest's nearest atoms' distances, Å": {"Ru": [2.01], "Ti": [2.03, 2.03, 2.03, 2.03]}, "guest's Bader charge, e": -1.51, "guest's Bader volume, Å³": 10.8, "quanta of the guest's vibrations, meV": [69, 69, 71], "relaxation volume, Å³": 0.0, "strain energy of the fixed cell, eV": 0.0, "atoms around the guest (x y z from it, Å)": "Ru 0.00 -2.01 0.00; Ti 1.43 -0.10 1.43; Ti -1.43 -0.10 -1.43; Ti -1.43 -0.10 1.43; Ti 1.43 -0.10 -1.43; Ru 0.00 1.37 3.10; Ru -3.10 1.37 0.00; Ru 0.00 1.37 -3.10; Ru 3.10 1.37 0.00"}}, "at the Ti vacancy": {"lone vacancy's formation energy, eV": {"r²SCAN": 3.86, "r²SCAN+rVV10": 4.02, "PBEsol": 3.63, "RPBE": 3.35}, "solution energy, with the making of the vacancy, eV": {"from N₂ gas": {"static": {"r²SCAN": 3.23, "r²SCAN+rVV10": 3.21, "PBEsol": 2.81, "RPBE": 3.19}, "with zero-point energies": {"r²SCAN": 3.26, "r²SCAN+rVV10": 3.24, "PBEsol": 2.84, "RPBE": 3.22}}, "from NH₃, leaving H₂": {"static": {"r²SCAN": 4.22, "r²SCAN+rVV10": 4.21, "PBEsol": 4.04, "RPBE": 4.01}, "with zero-point energies": {"r²SCAN": 3.81, "r²SCAN+rVV10": 3.8, "PBEsol": 3.64, "RPBE": 3.61}}}, "binding energy, eV": {"static": {"r²SCAN": 0.42, "r²SCAN+rVV10": 0.51, "PBEsol": 0.42, "RPBE": 0.35}, "with zero-point energies": {"r²SCAN": 0.42, "r²SCAN+rVV10": 0.51, "PBEsol": 0.41, "RPBE": 0.35}}, "agreement": "r²SCAN, r²SCAN+rVV10, PBEsol and RPBE put the static binding energy from 0.35 to 0.51 eV, a spread of 38% of r²SCAN's value.", "log₁₀ of the vacancies per host atom that would trap half of the guests": {"100 °C": {"r²SCAN": -6.8, "r²SCAN+rVV10": -8.0, "PBEsol": -6.7, "RPBE": -5.8}, "400 °C": {"r²SCAN": -4.2, "r²SCAN+rVV10": -4.9, "PBEsol": -4.2, "RPBE": -3.7}, "800 °C": {"r²SCAN": -3.0, "r²SCAN+rVV10": -3.4, "PBEsol": -3.0, "RPBE": -2.7}}, "in r²SCAN": {"form": "The guest lies 1.32 Å from the nearest site, which is one of Ru. Site with no atom of its own within 0.7 Å: Ru (1.3 Å from the guest). An atom of Ru (3.4 Å from the guest) stands on a site of Ti.", "guest's nearest atoms' distances, Å": {"Ru": [2.01], "Ti": [2.02, 2.02, 2.05, 2.05]}, "guest's Bader charge, e": -1.51, "guest's Bader volume, Å³": 10.7, "quanta of the guest's vibrations, meV": [66, 70, 72], "relaxation volume, Å³": -2.1, "strain energy of the fixed cell, eV": 0.0, "atoms around the guest (x y z from it, Å)": "Ru 2.01 0.00 0.00; Ti 0.00 1.43 1.43; Ti 0.10 -1.43 -1.43; Ti 0.14 -1.45 1.45; Ti 0.14 1.45 -1.45; Ru -1.35 -3.09 0.00; Ru -1.35 0.00 -3.09; Ru -1.33 -0.02 3.14; Ru -1.33 3.14 -0.02; Ru -2.77 1.42 1.42; Ti -2.83 -1.40 1.49; Ti -2.83 1.49 -1.40"}}}, "run_times": ["a perfect crystal, relaxed in r²SCAN in VASP, 4 runs (2 atoms): 64 to 251 s each on 32 vCPUs (AMD EPYC).", "a perfect crystal, relaxed in PBEsol in VASP, 3 runs (2 atoms): 33 to 151 s each on 32 vCPUs (AMD EPYC, Intel Xeon).", "a perfect crystal, relaxed in RPBE in VASP, 3 runs (2 atoms): 52 to 138 s each on 32 vCPUs (AMD EPYC).", "a perfect crystal, relaxed in r²SCAN+rVV10 in VASP, 3 runs (2 atoms): 94 to 262 s each on 32 vCPUs (AMD EPYC, Intel Xeon).", "a reference gas, relaxed in r²SCAN in VASP, with its vibrations, 3 runs (2 to 4 atoms): 197 to 542 s each on 16 vCPUs (AMD EPYC).", "a reference gas, relaxed in PBEsol in VASP, with its vibrations, 3 runs (2 to 4 atoms): 131 to 211 s each on 16 vCPUs (AMD EPYC).", "a reference gas, relaxed in RPBE in VASP, with its vibrations, 3 runs (2 to 4 atoms): 90 to 210 s each on 16 vCPUs (AMD EPYC).", "a reference gas, relaxed in r²SCAN+rVV10 in VASP, with its vibrations, 3 runs (2 to 4 atoms): 550 to 1,448 s each on 16 vCPUs (AMD EPYC).", "single points in r²SCAN and r²SCAN+rVV10 in VASP, with Bader charges by critic2, and r²SCAN's levels on the fine mesh, 7 runs (107 to 109 atoms): 3,050 to 10,050 s each on 32 vCPUs (AMD EPYC, Intel Xeon).", "a PBEsol single point in VASP, on the coarse mesh, 7 runs (107 to 109 atoms): 1,042 to 1,655 s each on 16 vCPUs (AMD EPYC, Intel Xeon).", "a RPBE single point in VASP, on the coarse mesh, 7 runs (107 to 109 atoms): 997 to 1,490 s each on 16 vCPUs (AMD EPYC, Intel Xeon).", "a search for forms and paths with the learned potential PET-OMat-S 1.0, which only proposes structures (109 atoms): 670 s on 8 vCPUs (AMD EPYC).", "a search for forms and paths with the learned potential PET-MAD-S 1.6, which only proposes structures (109 atoms): 797 s on 8 vCPUs (AMD EPYC).", "the choice of the next runs, with any further paths from the learned potential PET-OMat-S 1.0, 3 runs: 1 to 2 s each on 4 vCPUs (AMD EPYC).", "a r²SCAN single point in VASP, to screen a proposed structure, 11 runs (107 to 109 atoms): 929 to 1,988 s each on 16 vCPUs (AMD EPYC, Intel Xeon).", "a r²SCAN relaxation in VASP, with the guest's force constants, 4 runs (108 to 109 atoms): 3,677 to 4,436 s each on 32 vCPUs (AMD EPYC).", "a r²SCAN search for a saddle in VASP, with the guest's force constants and a descent to its ends (109 atoms): 9,248 s on 32 vCPUs (AMD EPYC).", "PBEsol single points in VASP, with and without spin, 4 runs (108 to 109 atoms): 2,259 to 2,715 s each on 16 vCPUs (AMD EPYC, Intel Xeon).", "a search for single sites' forms with the learned potential PET-MAD-S 1.6, which only proposes structures, 2 runs (107 atoms): 263 to 412 s each on 4 vCPUs (AMD EPYC).", "a search for single sites' forms with the learned potential PET-OMat-S 1.0, which only proposes structures, 2 runs (107 atoms): 197 to 323 s each on 4 vCPUs (AMD EPYC).", "a r²SCAN relaxation in VASP, 2 runs (107 atoms): 891 to 994 s each on 32 vCPUs (Intel Xeon).", "a search for the guest's forms at a vacancy with the learned potential PET-OMat-S 1.0, which only proposes structures, 4 runs (108 atoms): 94 to 118 s each on 8 vCPUs (AMD EPYC, Intel Xeon).", "a search for the guest's forms at a vacancy with the learned potential PET-MAD-S 1.6, which only proposes structures, 2 runs (108 atoms): 177 to 190 s each on 8 vCPUs (AMD EPYC)."]}